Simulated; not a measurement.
{"property": "local vibrational modes of a defect", "host": "α-Al₂O₃", "formula": "Al2O3", "defect": "Ga on a site of Al paired with an interstitial O", "symbol": "Ga_Al–O_i", "charge": "0", "space_group_of_the_host": "R-3c", "series": ["Local modes of an interstitial O paired with another defect, in α-Al₂O₃", "Local modes of Ga_Al–O_i in α-Al₂O₃, by charge", "Local modes of Ga_Al–O_i(0) across hosts"], "method": "Every value is calculated by DFT, and not measured, in the plane-wave PAW program VASP 6.6.1, and is in the meta-GGA r²SCAN unless it's under another method's name. The cell has 80 sites, on the lattice of r²SCAN in our DFT code, with one mean-value k-point, a cutoff of 500 eV and the PAW files Al, Ga_d_GW and O_GW_new. Each run began with a rough one in PBEsol. The form and spin that it starts from were the lowest at this charge in HSE06, in a search of many sites, shapes and spins in our DFT code, on an earlier build, in which this charge is stable for some Fermi levels. That leaves out states whose carrier spreads into the host's bands. Such a search misses a lower form in about 4% of cases. r²SCAN relaxed that start, and moved the light atom (O#1) by ±0.02 Å along three axes. The other force constants began as the perfect supercell's in r²SCAN, with guessed springs for new bonds. Those that a local mode needs were then calculated, by further moves along it, until at least 95% of it lay along calculated moves. That analysis is by our own code. To compare methods, the screened hybrid HSE06 and the GGAs PBEsol and RPBE were each set to relax the defect in that cell, and to move it there along the highest of those modes, up to three (only the highest of a degenerate set), allowing for a small change in their shape. All keep that one lattice. Each method's own would change its values. There is no dispersion term, spin–orbit coupling, temperature or zero-point expansion of the lattice.", "lab_check": "For modes of heavier atoms, r²SCAN passed a check against 45 measured lines in semiconductors, with none in an oxide. It found no mode for one. Its harmonic values of the rest were 2.0% off on average and 9% at worst, and its changes between defects in one host were 8% off, with the right sign in 269 of the 270 that were over 3%. HSE06 was about 2% off, and PBEsol and RPBE 3 to 4% too low. Over both H and heavier atoms, 45 isotope shifts were 4.6% off. Most of the measured lines were read in abstracts, reviews and tables, and no mode in a gap of the host's bands was among them.", "known_error": "In 95 defects in oxides, nitrides and other crystals with wide gaps, a cell of about twice this size changed local modes by 0.5% on average and 2.6% at most, but for one that relaxed otherwise. A 2×2×2 k-mesh changed those of about 120 defects by 0.2% on average and 3% at most. Harder PAW files at 950 eV changed 115 defects' modes by 0.5% on average and 7% at most. Moving every atom changed three defects' by at most 0.2%. A mode near a band's edge can count as local in one cell and not in another, and one can be missed if it's weakly localised, above all in a gap, or if it lies mostly on a displaced neighbour. Under 1,000 cm⁻¹ HSE06's values, which come from its forces, are now and then rough. ", "definitions": "A local mode here lies outside the perfect crystal's phonon bands (over 1% above their top, or in a gap and 2.5% clear of them), and has at least 30% of its kinetic energy on the light atoms and their neighbours. The defect's other atoms may have modes of their own, which are given apart, and only where they were calculated and lie over 2% above the bands. The point group is that of the atoms within about 3 Å of the defect, to 0.05 Å. Modes that it makes degenerate are given as one, at their mean, since the cell's shape and its k-points can split them, and can lower the point group too. Wavenumbers are harmonic unless they're called anharmonic, and are for each element's commonest isotope. Whether a mode shows in infrared absorption or Raman scattering isn't calculated. A light atom's force constants and own wavenumbers are with every other atom held, along its three principal axes, and aren't lines of a spectrum. Its quartiles are those of the wavenumbers among which its kinetic energy along that axis is shared once all atoms move. Inside the host's bands these are rough, since they rest mostly on the perfect crystal's force constants, and are no sharp lines. A small v is a vacancy.", "structure_in_r²SCAN": {"shape": "One Ga lies on a 6-fold site of Al, with 6 O at 1.86 to 2.09 Å. One O lies 0.75 Å from a 4-fold site of O, with 1 O at 1.46 Å and 2 Al at 1.84 to 1.91 Å. Those two atoms are 2.55 Å apart.", "point_group": "C1", "atoms_Å": {"O#1": "0.000 0.000 0.000", "O#2": "0.937 -0.652 0.904", "Al#3": "-1.238 -0.305 1.331", "Al#4": "1.254 1.106 -0.917", "Ga#5": "1.321 1.070 1.904"}, "largest_force_left_eV/Å": 0.008}, "electrons_in_r²SCAN": {"net_spin_μB": 0, "least_gap_within_one_spin_at_the_k_point_eV": 5.82, "energies_of_other_net_spins_above_it_unrelaxed_eV": {"2 μB": 4.75}}, "top_of_the_host's_phonon_bands_in_r²SCAN": "877 cm⁻¹, from the force constants of a perfect cell of 190 sites. Those lack the long-range field of the longest longitudinal optical waves, which may lie higher, or in a gap. Without that field a gap among the optical bands can also close, and a mode in it then isn't listed.", "local_modes": [{"r²SCAN_wavenumber_cm⁻¹": 1027, "degeneracy": 1, "lies": "17% above the host's phonon bands", "motion": "It mainly stretches O#2–O#1.", "shares_of_its_kinetic_energy": {"O#1": 0.5, "O#2": 0.48}, "moves_for_a_longest_of_1": {"O#1": "-0.61 0.50 -0.61", "O#2": "0.65 -0.43 0.59", "Al#3": "-0.05 0.01 0.01"}, "changes_of_bonds_with_those_moves": {"O#1–O#2": 1.98, "O#1–Al#3": 0.16, "O#1–Al#4": -0.18}, "direction_of_O#1's_move": "52° from the c axis", "isotopes_in_r²SCAN": [{"change": "¹⁸O in place of ¹⁶O at O#1", "wavenumber_cm⁻¹": 998, "shift_cm⁻¹": -28.6}, {"change": "¹⁸O in place of ¹⁶O at O#2", "wavenumber_cm⁻¹": 1000, "shift_cm⁻¹": -27.2}], "by_method_cm⁻¹": {"r²SCAN": 1027, "HSE06": 1108, "PBEsol": 984, "RPBE": 979}, "methods'_range_as_%_of_their_mean": 12.6}], "light_atoms_in_r²SCAN": [{"atom": "O#1", "neighbours_Å": {"O#2": 1.456, "Al#3": 1.843, "Al#4": 1.907}, "principal_axes": [{"axis": "-0.61 0.51 -0.61", "force_constant_eV/Å²": 34.3, "own_wavenumber_cm⁻¹": 763, "quartiles_cm⁻¹": [230, 850, 1030]}, {"axis": "0.79 0.37 -0.49", "force_constant_eV/Å²": 17.2, "own_wavenumber_cm⁻¹": 541, "quartiles_cm⁻¹": [360, 560, 620]}, {"axis": "0.03 0.78 0.62", "force_constant_eV/Å²": 10.9, "own_wavenumber_cm⁻¹": 430, "quartiles_cm⁻¹": [310, 350, 470]}]}], "bonds_by_method_Å": {"O#1–O#2": {"r²SCAN": 1.456, "HSE06": 1.427, "PBEsol": 1.462, "RPBE": 1.472}}, "host_crystal": {"primitive_cell_Å": ["-4.7596 0.0000 0.0000", "2.3798 -4.1219 0.0000", "-2.3798 1.3740 4.3321"], "supercell_matrices": {"80 sites": [[-2, -2, 0], [-2, 0, 0], [0, 0, -2]]}}, "run_times": ["r²SCAN relaxation, force constants and local modes, in VASP, in the small cell (81 atoms): 710 s on 16 vCPUs (AMD EPYC).", "HSE06 relaxation and displacements, in VASP, in the small cell (81 atoms): 1,474 s on 16 vCPUs (AMD EPYC).", "PBEsol relaxation and displacements, in VASP, in the small cell (81 atoms): 245 s on 16 vCPUs (Intel Xeon).", "RPBE relaxation and displacements, in VASP, in the small cell (81 atoms): 319 s on 16 vCPUs (AMD EPYC).", "r²SCAN single point at another spin, in VASP, in the small cell (81 atoms): 111 s on 16 vCPUs (AMD EPYC)."]}